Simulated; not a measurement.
{"formula": "W5P4", "space_group": "I4/m", "property": "plasma frequency and Fermi velocity", "method": {"name": "r²SCAN", "program": "The DFT code and BoltzTraP2 26.3.1", "known_error": "In our tests on 28 metals, its plasma frequencies missed the measured ones by 13% in the median and were mostly too high, most of all in the magnets Fe and FeSn, at 1.7 and 2.6 times the measured."}, "notes": ["BoltzTraP2 interpolated the bands from 527 irreducible k-points. The sums over the Fermi surface are at 300 K, without spin–orbit coupling. The plasma frequency is Drude's, unscreened. All electrons are taken to have one mean free path λ, which isn't calculated. Correlations that make electrons heavier are left out."], "values": {"plasma_frequency_eV": 3.86, "rms_fermi_velocity_1e5_m_per_s": 5.34, "resistivity_times_mean_free_path_1e-16_ohm_m2": 18.0, "lowest_plasma_frequency_eV": 2.67, "highest_plasma_frequency_eV": 5.52, "resistivity_times_mean_free_path_along_best_axis_1e-16_ohm_m2": 8.68, "resistivity_times_mean_free_path_along_worst_axis_1e-16_ohm_m2": 38.9}, "structure": {"cell": {"a": 9.373, "c": 3.21}, "sites": [["W", "2a", 0, 0, 0], ["W", "8h", 0.293, 0.3793, 0], ["P", "8h", 0.057, 0.2822, 0]], "relaxed_in": "r²SCAN", "starting_structure": "a guess, made by putting other elements into a known structure and scaling its cell"}, "ground_state": {"method": "r²SCAN", "program": "dft", "energy_above_hull_meV_per_atom": 20, "magnetic_order": "none"}, "notes_on_the_results": {"notes": ["The plasma frequency is 2.67 eV in the ab plane and 5.52 along c, with a root mean square of 3.86. On their own k-mesh, these sums have 0.31 states per eV and atom at the Fermi level.", "The resistivity times λ is 38.9 × 10⁻¹⁶ Ω m² in the ab plane and 8.68 along c, with a harmonic mean of 18.0."]}, "run_times": {"this_property": ["r²SCAN single point with band energies (9 atoms, 324 k-points, bands at 91 k-points): 16 s on 4 vCPUs (AMD EPYC).", "r²SCAN single point with band energies, 4 runs (9 atoms, 324 k-points): from 10 s to 11 s (both of those: bands at 320 k-points) on 16 vCPUs (AMD EPYC), summing to 43 s.", "BoltzTraP2, band interpolation and Boltzmann transport, 3 runs (9 atoms): from 4 s (5 bands, 91 irreducible k-points) to 6 s (6 bands, 527 irreducible k-points) on 4 vCPUs (AMD EPYC), summing to 15 s.", "Together these used 14 vCPU-minutes."]}}